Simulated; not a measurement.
{"formula": "InCr5Se8", "space_group": "Cm", "property": "phonon spectrum", "method": {"name": "harmonic phonons by finite displacements in r²SCAN", "program": "Our DFT code for the forces and phonopy 4.13 for the interpolation, with our own scripts for the force constants and sums", "known_error": "In our tests of r²SCAN, 11 of 136 crystals with a measured structure had an imaginary mode, and in 7 crystals whose lowest mode was at 20i to 73i cm⁻¹, VASP's lay within 9 cm⁻¹ of it."}, "notes": ["The force constants are from frozen waves at 6 distinct wavevectors, on a superlattice that is at least 7 Å across.", "The zone's boundary is listed only where a wave doubles the cell.", "The dispersion's lines are in the reciprocal axes of the conventional cell, and run from Γ up to the wave that doubles the primitive cell. A point with * is interpolated, which is least sure for the lowest branches, and can make a real mode imaginary. On a superlattice under 10 Å across, a low mode with * can be off by half or more, as one was in our test of HfVGe. Without the LO–TO splitting, its longitudinal modes may be too low at ζ = 0, and any interpolated point is less sure.", "A negative frequency is an imaginary one.", "Wavevectors q are in the reciprocal axes of the conventional cell.", "The remaining notes are on the crystal's structure and ground state.", "r²SCAN can choose the wrong magnetic order, or give one to a crystal that really has none."], "caution": "Some of these results are doubtful; see the notes after them.", "structure": {"cell": {"a": 19.065, "b": 3.656, "c": 9.079, "beta": 105.31}, "sites": [["In", "2a", 0, 0, 0], ["Cr", "2a", 0.1276, 0, 0.4666], ["Cr", "2a", 0.1737, 0, 0.8247], ["Cr", "2a", 0.4682, 0, 0.4909], ["Cr", "2a", 0.7649, 0, 0.1588], ["Cr", "2a", 0.8127, 0, 0.5198], ["Se", "2a", 0.045, 0, 0.6417], ["Se", "2a", 0.2318, 0, 0.3382], ["Se", "2a", 0.2973, 0, 0.0021], ["Se", "2a", 0.3867, 0, 0.6706], ["Se", "2a", 0.5531, 0, 0.314], ["Se", "2a", 0.6394, 0, 0.9819], ["Se", "2a", 0.7078, 0, 0.6492], ["Se", "2a", 0.8924, 0, 0.3397]], "relaxed_in": "r²SCAN", "starting_structure": "a guess, made by putting other elements into another crystal's structure, and relaxing or resizing it with learned potentials"}, "values": {"has_imaginary_modes": true, "most_imaginary_frequency_cm-1": -24, "most_imaginary_at": "q = (1/2, 1/2, 1/2)", "highest_frequency_cm-1": 298, "optical_frequencies_at_gamma_cm-1": [-21, 28, 39, 68, 72, 83, 89, 105, 105, 108, 112, 120, 127, 136, 140, 143, 146, 159, 162, 166, 166, 178, 184, 200, 220, 226, 230, 230, 232, 237, 241, 245, 247, 269, 273, 282, 284, 287, 297], "frequencies_at_zone_boundary_cm-1": {"q = (1/2, 1/2, 1/2)": [-24, 14, 56, 95, 100, 105, 107, 109, 112, 119, 119, 120, 126, 134, 134, 141, 144, 145, 153, 156, 164, 166, 174, 177, 184, 189, 191, 222, 222, 225, 230, 232, 237, 238, 241, 244, 253, 264, 265, 268, 269, 294], "q = (1/2, 1/2, 0)": [-24, 14, 56, 96, 101, 102, 106, 109, 112, 115, 118, 127, 128, 134, 138, 140, 145, 146, 151, 155, 164, 166, 174, 176, 184, 186, 194, 222, 223, 227, 229, 230, 238, 240, 246, 248, 250, 252, 258, 271, 274, 295], "q = (1, 0, 0)": [-19, 22, 31, 39, 42, 52, 62, 71, 80, 87, 95, 104, 106, 113, 118, 128, 132, 141, 146, 150, 152, 155, 165, 167, 177, 187, 208, 219, 226, 230, 234, 234, 240, 241, 245, 252, 269, 281, 282, 286, 288, 294], "q = (0, 0, 1/2)": [-19, 28, 33, 36, 36, 57, 62, 68, 76, 91, 93, 104, 104, 110, 126, 127, 137, 143, 145, 146, 147, 164, 166, 168, 181, 188, 206, 220, 223, 229, 230, 234, 236, 238, 253, 258, 270, 273, 282, 282, 290, 298], "q = (1, 0, 1/2)": [-19, 23, 30, 39, 43, 60, 68, 71, 73, 76, 80, 109, 115, 117, 122, 134, 139, 141, 141, 147, 154, 158, 165, 166, 175, 188, 200, 220, 223, 230, 230, 234, 237, 246, 256, 259, 265, 274, 282, 284, 288, 291]}, "dispersion_cm-1": {"(ζ, 0, 0)": {"ζ = 0": [-21, 0, 0, 0, 28, 39, 68, 72, 83, 89, 105, 105, 108, 112, 120, 127, 136, 140, 143, 146, 159, 162, 166, 166, 178, 184, 200, 220, 226, 230, 230, 232, 237, 241, 245, 247, 269, 273, 282, 284, 287, 297], "ζ = 1/2*": [-20, 17, 24, 29, 32, 47, 65, 66, 86, 87, 103, 105, 106, 113, 116, 129, 133, 143, 145, 146, 154, 160, 166, 167, 177, 187, 204, 220, 226, 230, 232, 233, 237, 242, 244, 250, 269, 278, 282, 283, 287, 297], "ζ = 1": [-19, 22, 31, 39, 42, 52, 62, 71, 80, 87, 95, 104, 106, 113, 118, 128, 132, 141, 146, 150, 152, 155, 165, 167, 177, 187, 208, 219, 226, 230, 234, 234, 240, 241, 245, 252, 269, 281, 282, 286, 288, 294]}, "(0, ζ, 0)": {"ζ = 0": [-21, 0, 0, 0, 28, 39, 68, 72, 83, 89, 105, 105, 108, 112, 120, 127, 136, 140, 143, 146, 159, 162, 166, 166, 178, 184, 200, 220, 226, 230, 230, 232, 237, 241, 245, 247, 269, 273, 282, 284, 287, 297], "ζ = 1/2*": [-24, 14, 56, 96, 100, 103, 105, 109, 113, 114, 118, 126, 131, 133, 137, 140, 144, 146, 151, 154, 165, 166, 173, 177, 181, 190, 193, 221, 223, 227, 229, 231, 238, 239, 246, 248, 250, 251, 259, 268, 276, 294], "ζ = 1": [-19, 22, 31, 39, 42, 52, 62, 71, 80, 87, 95, 104, 106, 113, 118, 128, 132, 141, 146, 150, 152, 155, 165, 167, 177, 187, 208, 219, 226, 230, 234, 234, 240, 241, 245, 252, 269, 281, 282, 286, 288, 294]}, "(0, 0, ζ)": {"ζ = 0": [-21, 0, 0, 0, 28, 39, 68, 72, 83, 89, 105, 105, 108, 112, 120, 127, 136, 140, 143, 146, 159, 162, 166, 166, 178, 184, 200, 220, 226, 230, 230, 232, 237, 241, 245, 247, 269, 273, 282, 284, 287, 297], "ζ = 1/4*": [-20, 19, 22, 31, 35, 41, 66, 69, 80, 91, 99, 104, 109, 109, 123, 130, 134, 142, 144, 147, 151, 164, 166, 168, 180, 186, 203, 220, 224, 229, 230, 234, 235, 240, 249, 254, 268, 272, 282, 284, 288, 298], "ζ = 1/2": [-19, 28, 33, 36, 36, 57, 62, 68, 76, 91, 93, 104, 104, 110, 126, 127, 137, 143, 145, 146, 147, 164, 166, 168, 181, 188, 206, 220, 223, 229, 230, 234, 236, 238, 253, 258, 270, 273, 282, 282, 290, 298]}}, "density_of_states": {"bin_width_cm-1": 20, "percent_of_modes": [1, 4, 3, 3, 6, 11, 9, 12, 8, 5, 1, 14, 10, 7, 5], "percent_imaginary": 1.5}, "mean_frequency_cm-1": null, "zero_point_energy_meV_per_atom": null, "vibrational_entropy_J_per_K_mol_atoms": null, "isochoric_heat_capacity_J_per_K_mol_atoms": null}, "ground_state": {"method": "r²SCAN", "program": "our DFT code", "energy_above_hull_meV_per_atom": 15, "magnetic_order": "ferromagnetic"}, "notes_on_the_results": {"notes": ["No Born charges could be had, so the LO–TO splitting is left out near Γ, and the top of each band of modes may be too low. So may the highest frequency, and any gap between the bands may be too wide or not be real.", "There are imaginary modes at 6 of the 6 wavevectors that were calculated. The lowest calculated mode is 24i cm⁻¹ at q = (1/2, 1/2, 1/2). It has 100% of its kinetic energy on In, and moves the atoms mostly along c. In moves furthest. So the crystal would probably distort at 0 K, unless zero-point motion prevents it. Heat can make such a structure stable, which harmonic phonons can't show.", "The sums over the modes don't count as values, since they need every mode to be real. With every imaginary mode, which is 1.5% of all, taken as a real one of the same size, the sums over the zone give a mean frequency of 166 cm⁻¹, a zero-point energy of 30.9 meV per atom, and at 298 K an entropy of 35.2 and a heat capacity of 23.4 J/(K·mol of atoms). The lowest gap in the spectrum runs from 208 to 219 cm⁻¹.", "The forces are those of its calculated ferromagnetic order at 0 K.", "The remaining notes are on the crystal's structure and ground state.", "The gap depends on the magnetic order: on the k-points of the final runs in r²SCAN, an order with opposed spins at +3.2 meV per Cr has a gap about 0.4 eV wider than the given order's.", "Without a U, the gap in r²SCAN of a compound with moments on an open d shell can be several times too narrow."]}, "run_times": {"this_property": ["Our DFT code, r²SCAN single point, 225 runs (spin-polarised): from 50 s (14 atoms, 192 k-points) to 7.3 min (28 atoms, 96 k-points) on 16 vCPUs, summing to 13 h.", "Our DFT code, PBEsol+U single point, 12 runs (14 atoms, spin-polarised): from 19 s (25 k-points, light settings) to 56 s (40 k-points) on 4 vCPUs (Intel Xeon), summing to 7.5 min.", "Our DFT code, PBEsol+U search for the lowest filling of the orbitals, 2 runs (14 atoms, 10 k-points, spin-polarised, light settings): 28 to 38 s each on 4 vCPUs (Intel Xeon).", "Our DFT code, PBEsol+U relaxation, 3 runs (14 atoms, spin-polarised): from 58 s (80 k-points, 6 steps) to 1.8 min (405 k-points, 2 steps) on 16 vCPUs (Intel Xeon), summing to 4.4 min.", "Our DFT code, PBEsol+U single point with band energies, 5 runs (14 atoms, 405 k-points, spin-polarised): from 79 s (bands at 11 k-points) to 2.2 min (bands at 225 k-points) on 16 vCPUs (Intel Xeon), summing to 8.3 min.", "phonopy, phonon spectrum and thermal properties from given force constants (14 atoms): 3 s on 4 vCPUs (AMD EPYC).", "phonopy, phonon density of states from given force constants (14 atoms): 2 s on 4 vCPUs (AMD EPYC).", "phonopy, phonon dispersion from given force constants (14 atoms): 2 s on 4 vCPUs (AMD EPYC).", "Together these used 208 vCPU-hours."]}}